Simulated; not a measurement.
{"material": "P2₁/c Bi₂O₃(11-1) on Fm-3m Ar(111)", "family": "junctions of semiconductors and insulators", "design": {"substrate": "Ar", "film": "Bi2O3", "fit": 1}, "method": "One abrupt interface between two stoichiometric slabs in vacuum, at 0 K, with the film strained to the substrate. Indices are on the axes of each space group's standard setting. Each crystal was relaxed beforehand in r²SCAN+rVV10 in VASP. The learned potential PET-MAD ranked its faces and endings, and with D3 chose the arrangement, and but for magnetic metals and some other magnets set the film's thinning and inner displacements and each slab's far face, which DFT holds as they are. r²SCAN+rVV10 in our DFT code (PAW, 480 eV, dipole correction) relaxed up to 6 Å on each side of the interface, and the same atoms of each slab alone, for up to three pairs of endings. The values are those of the pair with the highest work of separation less the cost of its two cuts, which is the potential's less what the bare slabs gain in DFT. Band edges are those of the unstrained bulk crystals in HSE06, plus any spin–orbit shift, lined up by the atoms' potentials in each slab's middle, and followed to the interface along any field there. The spin–orbit shifts of Bi₂O₃ are HSE06's own, on that build. They're how far the whole zone's edges move, against the mean potential, when the coupling is turned on.", "check_against_measurements": {"summary": "The valence offsets were compared with published measurements on 103 pairs, whatever face was measured, and the conduction offsets on 40, many of them derived from measured gaps. They were 0.91 and 0.93 eV off (root mean square). Half of the valence offsets were within 0.38 eV, but 19 missed by over 1 eV, and the worst by 3.9 eV. Sorted afterwards, those with a face that is said to be made neutral by a partly filled plane, or with a warning of a field, did no better than predicting no change, and those with a gap of over 6 eV were about 1.2 eV off. The work and the dipole are unchecked. About a fifth of the library was added after this comparison: most of its magnets, ordered alloys and semimetals, every crystal of over 24 atoms, and those with Pr, Nd or a noble gas.", "properties": {"valence offset": {"bar": "missed, with a mean error in a change of 0.92 eV, against a bar of 0.35 and 1.76 for predicting no change", "least_change_taken_as_resolved": "0.95 eV"}, "conduction offset": {"bar": "missed, with a mean error in a change of 0.70 eV, against a bar of 0.35 and 1.42 for predicting no change", "least_change_taken_as_resolved": "0.95 eV"}}}, "known_limit": "Our DFT code often warns that a k-mesh, which is shifted off Γ, lacks the crystal's symmetry. For 107 bulk crystals with that warning, the HSE06 gaps were within 0.1 eV of VASP's. Its effect on the slabs is untested.", "warnings": ["Nothing tests how far the two crystals would react in time, or whether this interface could be grown. Other faces, endings or oxygen contents can give very different values."], "caution": "Some of these results are doubtful; see the notes after them.", "substrate": {"formula": "Ar", "space_group": "Fm-3m", "lattice_lengths_A": [5.176, 5.176, 5.176], "face": "(111)", "cells_in_the_ending": 1, "outer_planes_before_relaxing": "Ar, Ar at 3.0 Å", "hse06_gap_eV": 10.41, "r2scan_rvv10_gap_without_spin_orbit_coupling_eV": 9.53, "spin_orbit_coupling_included": false, "bare_ionisation_energy_eV": 10.9, "bare_electron_affinity_eV": 0.49}, "film": {"formula": "Bi2O3", "space_group": "P2_1/c", "lattice_lengths_A": [5.869, 8.058, 7.445], "face": "(11-1)", "cells_in_the_ending": 1, "outer_planes_before_relaxing": "Bi₂O, BiO₃ at 0.6 Å, O at 0.9 Å, BiO at 1.4 Å", "on_the_relaxed_bare_face": "each element's outermost atom lies at a depth of 0.0 Å for O and 0.1 Å for Bi", "note": "The lattice lengths are the unstrained crystal's, and the bare levels the strained film's.", "hse06_gap_eV": 2.94, "r2scan_rvv10_gap_without_spin_orbit_coupling_eV": 2.6, "spin_orbit_coupling_included": true, "bare_ionisation_energy_eV": 5.68, "bare_electron_affinity_eV": 2.75}, "fit": "1 cell of Bi₂O₃(11-1) on 6 of Ar(111), with [101] along [10-1], in 69.6 Å² and 142 atoms; the film is strained by +0.4% and −4.5% in the plane and +1.7% along its normal", "values": {"valence_offset_eV": 5.35, "conduction_offset_eV": -2.12, "work_of_separation_J_per_m2": 0.16, "shortest_distance_across_A": 3.39, "interface_dipole_eV": 0.13, "alignment": "straddling (type I), with the lower conduction edge in Bi₂O₃ and the higher valence edge in Bi₂O₃"}, "standard_errors": {}, "definitions": {"valence_offset_eV": "The film's valence edge less the substrate's.", "conduction_offset_eV": "The film's conduction edge less the substrate's.", "work_of_separation_J_per_m2": "The energy to part the interface into two relaxed slabs, with the film still strained.", "shortest_distance_across_A": "The shortest distance between an atom of the substrate and one of the film.", "interface_dipole_eV": "How far joining raises the film's levels against the substrate's, from where a common vacuum level puts them."}, "search": ["the learned potential PET-MAD, with D3's dispersion, relaxed 32 placings, and has a work of separation of 0.14 J/m² for this one", "Bi₂O₃ ends, before relaxing and in one cell of its face, in Bi₂O, BiO₃ at 0.6 Å, O at 0.9 Å, BiO at 1.4 Å"], "other_endings": [], "bonding": "shortest distance across 3.39 Å (O–Ar, the film's atom first); contacts within 1.17 times their covalent radii and 0.7 Å of both atoms' shortest: none", "structure": {"cell_A": [[-7.321, 0.0, 0.0], [1.83, -9.51, 0.0], [0.0, 0.0, 56.0]], "symbols": "Ar Ar Ar Ar Ar Ar Ar Ar Ar Ar Ar Ar Ar Ar Ar Ar Ar Ar Ar Ar Ar Ar Ar Ar Ar Ar Ar Ar Ar Ar Ar Ar Ar Ar Ar Ar Ar Ar Ar Ar Ar Ar O Bi Bi O O Bi O O O Bi Bi O O O Bi O O Bi Bi O O Bi Bi O O Bi O O O Bi Bi O O O Bi O O Bi Bi O O Bi Bi O O Bi O O O Bi Bi O O O Bi O O Bi Bi O O Bi Bi O O Bi O O O Bi Bi O O O Bi O O Bi Bi O O Bi Bi O O Bi O O O Bi Bi O O O Bi O O Bi Bi O", "substrate_atoms": 42, "positions_from_the_learned_potential_A": [[-3.69, -6.35, 6.64], [-1.87, -5.3, 9.73], [-3.66, -4.23, 12.87], [-3.66, -6.34, 15.86], [-1.83, -5.28, 18.85], [-3.56, -4.04, 21.97], [-3.84, -6.39, 24.66], [-5.52, -3.18, 6.64], [-3.7, -2.13, 9.73], [-5.49, -1.06, 12.87], [-5.49, -3.17, 15.86], [-3.66, -2.11, 18.85], [-5.43, -0.95, 22.04], [-5.42, -3.09, 25.05], [-0.03, -6.35, 6.64], [-5.53, -5.3, 9.73], [0.0, -4.23, 12.87], [0.0, -6.34, 15.86], [-5.49, -5.28, 18.85], [0.05, -4.17, 22.07], [-0.12, -6.67, 24.87], [-1.86, -3.18, 6.64], [-0.04, -2.13, 9.73], [-1.83, -1.06, 12.87], [-1.83, -3.17, 15.86], [0.0, -2.11, 18.85], [-1.7, -0.98, 22.78], [-1.73, -3.51, 25.49], [-3.69, -0.01, 6.64], [-0.04, -8.47, 9.73], [-1.83, -7.4, 12.87], [-3.66, 0.0, 15.86], [0.0, -8.45, 18.85], [-1.85, -7.34, 21.83], [-3.59, -0.18, 25.68], [-0.03, -0.01, 6.64], [-3.7, -8.47, 9.73], [-5.49, -7.4, 12.87], [0.0, 0.0, 15.86], [-3.66, -8.45, 18.85], [-5.56, -7.39, 21.79], [-5.34, -9.44, 25.99], [1.0, -5.21, 49.36], [-4.38, -4.19, 49.25], [-0.21, -2.97, 49.23], [-0.77, -7.84, 49.02], [-0.59, -0.97, 48.64], [-2.89, -7.24, 48.63], [-5.35, -2.43, 48.76], [-2.29, -3.6, 48.5], [-5.05, -7.62, 47.93], [-2.76, -0.5, 48.09], [0.43, -6.55, 47.81], [-2.83, -8.95, 47.48], [-0.04, -3.56, 47.14], [-4.42, -4.47, 47.07], [-5.08, -9.48, 46.88], [-2.13, -6.26, 46.9], [0.11, -8.92, 46.56], [-2.2, -4.01, 46.43], [-5.5, -2.78, 46.22], [-3.12, -1.92, 46.16], [-4.44, -8.32, 44.92], [-2.16, -7.38, 44.88], [-5.39, -6.17, 44.73], [-0.42, -1.38, 44.56], [-5.74, -3.98, 44.37], [-2.6, -0.77, 44.31], [-3.2, -5.66, 44.27], [-0.25, -6.58, 43.99], [-4.79, -1.23, 43.62], [-0.67, -3.57, 43.43], [-6.64, -0.14, 43.2], [-2.52, -2.47, 43.02], [-5.23, -6.65, 42.64], [-2.29, -7.56, 42.36], [-4.71, -2.94, 42.33], [0.25, -9.24, 42.26], [0.44, -2.33, 42.07], [-0.12, -7.08, 41.88], [-3.37, -5.84, 41.75], [-1.01, -4.83, 41.61], [-4.16, -1.81, 40.48], [-1.8, -0.8, 40.33], [-3.22, -9.07, 40.2], [-5.6, -4.32, 40.02], [-3.59, -6.91, 39.82], [-0.45, -3.7, 39.76], [-1.05, -8.59, 39.72], [-5.42, -9.51, 39.44], [-2.64, -4.16, 39.07], [-5.84, -6.51, 38.88], [-4.49, -3.07, 38.65], [-0.37, -5.4, 38.47], [-4.91, -0.07, 38.09], [-1.96, -0.98, 37.81], [-2.56, -5.87, 37.78], [-6.75, -2.66, 37.71], [-4.73, -5.26, 37.52], [-7.12, -0.5, 37.33], [-1.22, -8.77, 37.2], [1.14, -7.76, 37.06], [-2.01, -4.74, 35.93], [0.35, -3.73, 35.78], [-2.9, -2.5, 35.65], [-3.45, -7.25, 35.47], [-3.27, -0.33, 35.27], [-5.62, -6.63, 35.21], [-0.73, -2.01, 35.17], [-5.1, -2.93, 34.89], [-0.49, -7.09, 34.52], [-3.69, -9.44, 34.33], [-2.34, -6.0, 34.1], [-5.54, -8.34, 33.92], [-2.76, -3.0, 33.54], [0.19, -3.92, 33.26], [-0.4, -8.8, 33.23], [-4.64, -5.62, 33.16], [-2.59, -8.19, 32.98], [-4.95, -3.42, 32.8], [-0.85, -2.19, 32.65], [-5.89, -1.26, 32.62], [0.11, -7.66, 31.37], [-4.84, -6.8, 31.3], [-0.81, -5.56, 31.11], [-3.11, -0.66, 30.97], [-0.89, -3.32, 30.65], [-5.24, -0.1, 30.65], [-5.91, -5.09, 30.46], [-2.98, -5.99, 30.4], [-0.18, -0.64, 30.08], [-3.44, -3.03, 29.72], [-0.24, -9.07, 29.44], [-5.27, -1.94, 29.56], [-0.72, -5.96, 29.04], [-4.98, -7.14, 28.77], [-0.12, -2.35, 28.92], [-2.41, -8.59, 28.91], [-2.23, -1.75, 28.5], [-2.8, -6.59, 28.31], [-5.95, -5.38, 28.27], [-4.0, -4.35, 28.16]], "relaxed_positions_A": [[-3.69, -6.35, 6.64], [-1.87, -5.3, 9.73], [-3.66, -4.23, 12.87], [-3.66, -6.34, 15.86], [-1.83, -5.28, 18.85], [-3.59, -4.12, 21.95], [-3.86, -6.41, 24.73], [-5.52, -3.18, 6.64], [-3.7, -2.13, 9.73], [-5.49, -1.06, 12.87], [-5.49, -3.17, 15.86], [-3.66, -2.11, 18.85], [-5.42, -0.97, 22.08], [-5.47, -3.14, 25.1], [-0.03, -6.35, 6.64], [-5.53, -5.3, 9.73], [0.0, -4.23, 12.87], [0.0, -6.34, 15.86], [-5.49, -5.28, 18.85], [0.05, -4.18, 22.05], [-0.13, -6.63, 24.94], [-1.86, -3.18, 6.64], [-0.04, -2.13, 9.73], [-1.83, -1.06, 12.87], [-1.83, -3.17, 15.86], [0.0, -2.11, 18.85], [-1.72, -0.98, 22.7], [-1.78, -3.48, 25.53], [-3.69, -0.01, 6.64], [-0.04, -8.47, 9.73], [-1.83, -7.4, 12.87], [-3.66, 0.0, 15.86], [0.0, -8.45, 18.85], [-1.83, -7.37, 21.85], [-3.61, -0.17, 25.71], [-0.03, -0.01, 6.64], [-3.7, -8.47, 9.73], [-5.49, -7.4, 12.87], [0.0, 0.0, 15.86], [-3.66, -8.45, 18.85], [-5.53, -7.39, 21.8], [-5.4, -9.49, 26.09], [1.01, -5.19, 49.32], [-4.38, -4.16, 49.21], [-0.2, -2.95, 49.19], [-0.77, -7.81, 48.98], [-0.59, -0.94, 48.6], [-2.88, -7.21, 48.59], [-5.35, -2.41, 48.72], [-2.29, -3.58, 48.46], [-5.04, -7.59, 47.89], [-2.75, -0.47, 48.05], [0.44, -6.52, 47.77], [-2.82, -8.92, 47.44], [-0.03, -3.54, 47.1], [-4.42, -4.45, 47.03], [-5.08, -9.45, 46.84], [-2.13, -6.24, 46.86], [0.12, -8.89, 46.52], [-2.19, -3.98, 46.39], [-5.49, -2.76, 46.18], [-3.11, -1.9, 46.12], [-4.43, -8.3, 44.88], [-2.16, -7.36, 44.84], [-5.38, -6.14, 44.69], [-0.42, -1.35, 44.52], [-5.73, -3.95, 44.33], [-2.59, -0.75, 44.27], [-3.19, -5.63, 44.23], [-0.24, -6.55, 43.95], [-4.79, -1.2, 43.58], [-0.67, -3.55, 43.39], [-6.63, -0.11, 43.16], [-2.51, -2.45, 42.98], [-5.22, -6.62, 42.6], [-2.28, -7.54, 42.32], [-4.7, -2.91, 42.29], [0.26, -9.22, 42.22], [0.45, -2.3, 42.03], [-0.11, -7.05, 41.84], [-3.36, -5.81, 41.71], [-1.0, -4.8, 41.57], [-4.15, -1.78, 40.44], [-1.79, -0.78, 40.29], [-3.21, -9.05, 40.16], [-5.59, -4.29, 39.98], [-3.58, -6.88, 39.78], [-0.44, -3.68, 39.72], [-1.04, -8.56, 39.68], [-5.41, -9.48, 39.4], [-2.63, -4.14, 39.03], [-5.84, -6.48, 38.84], [-4.48, -3.04, 38.61], [-0.36, -5.38, 38.43], [-4.9, -0.04, 38.05], [-1.96, -0.96, 37.77], [-2.55, -5.84, 37.74], [-6.74, -2.64, 37.67], [-4.72, -5.23, 37.48], [-7.11, -0.48, 37.29], [-1.21, -8.74, 37.16], [1.15, -7.74, 37.02], [-2.0, -4.71, 35.89], [0.36, -3.71, 35.74], [-2.89, -2.47, 35.61], [-3.44, -7.22, 35.43], [-3.26, -0.3, 35.23], [-5.61, -6.61, 35.17], [-0.72, -1.98, 35.13], [-5.09, -2.9, 34.85], [-0.48, -7.07, 34.48], [-3.69, -9.41, 34.29], [-2.33, -5.98, 34.06], [-5.53, -8.31, 33.88], [-2.75, -2.97, 33.5], [0.19, -3.89, 33.22], [-0.4, -8.77, 33.19], [-4.64, -5.59, 33.1], [-2.58, -8.16, 32.93], [-4.95, -3.39, 32.76], [-0.86, -2.17, 32.62], [-5.86, -1.23, 32.58], [0.11, -7.67, 31.31], [-4.81, -6.79, 31.28], [-0.79, -5.57, 31.06], [-3.1, -0.66, 30.93], [-0.89, -3.32, 30.62], [-5.22, -0.09, 30.62], [-5.9, -5.1, 30.4], [-2.97, -5.99, 30.35], [-0.18, -0.65, 30.04], [-3.44, -3.05, 29.68], [-0.22, -9.07, 29.41], [-5.26, -1.94, 29.54], [-0.72, -5.96, 28.99], [-4.96, -7.15, 28.72], [-0.12, -2.35, 28.9], [-2.39, -8.59, 28.86], [-2.23, -1.76, 28.48], [-2.78, -6.6, 28.27], [-5.94, -5.4, 28.22], [-4.01, -4.36, 28.12]], "largest_force_eV_per_A": 0.016}, "notes_on_the_results": {"warnings": ["The joined cell has rearranged, moving an atom of Ar in Ar by 1.3 Å, and another search could end elsewhere.", "The comparison with measurements had no search of the whole zone, and took every spin–orbit shift from r²SCAN, so it doesn't test how the edges of Bi₂O₃ are found here."]}, "run_times": ["structure search with the learned potential PET-MAD and D3 (142 atoms): 441 s on 16 vCPUs (AMD EPYC).", "r²SCAN+rVV10 potentials and edges of a bulk crystal in our DFT code, 2 runs (1 to 20 atoms): 8 to 9 s each on 16 vCPUs (AMD EPYC, Intel Xeon).", "HSE06 band edges of a bulk crystal in our DFT code (1 atoms): 5 s on 16 vCPUs (AMD EPYC).", "HSE06 band edges of a bulk crystal in our DFT code (20 atoms): 19 s on 60 vCPUs (Intel Xeon).", "r²SCAN+rVV10 relaxation of a slab in our DFT code, 3 runs (42 to 142 atoms): 36 to 236 s each on 16 vCPUs (AMD EPYC).", "r²SCAN+rVV10 single point of a slab in our DFT code, 3 runs (42 to 142 atoms): 26 to 116 s each on 16 vCPUs (AMD EPYC).", "HSE06 band edges of Ar, at listed points and over the zone, in our DFT code (1 atoms): 7 s on 16 vCPUs (AMD EPYC).", "HSE06 band edges of Bi₂O₃, at listed points and over the zone, in our DFT code (20 atoms): 18 s on 16 vCPUs (AMD EPYC).", "HSE06 band edges of Bi₂O₃ over the zone, without and with spin–orbit coupling, each started from r²SCAN, in our DFT code (20 atoms): 169 s on 16 vCPUs (Intel Xeon)."]}